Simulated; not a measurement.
{"formula": "Zr5Mn4Cu", "space_group": "P4/mmm", "property": "altermagnetism and spin splitting", "method": {"name": "r²SCAN", "program": "dft", "known_error": "Its classing of a given order agreed with a second analysis for all 137 antiferromagnets in our tests, so it is as sure as the calculated order and structure."}, "notes": ["The remaining notes are on the crystal's structure and ground state.", "r²SCAN can give a metal moments that are too large, or that the real one lacks, and can choose the wrong order.", "r²SCAN's large moments on Mn made several metals' volumes over 5% too large in our tests."], "caution": "The crystal's structure or ground state is in some doubt; see the notes after the results.", "structure": {"cell": {"a": 3.144, "c": 18.923}, "sites": [["Zr", "1a", 0, 0, 0], ["Zr", "2g", 0, 0, 0.206], ["Zr", "2g", 0, 0, 0.4073], ["Mn", "2h", 0.5, 0.5, 0.1011], ["Mn", "2h", 0.5, 0.5, 0.3085], ["Cu", "1d", 0.5, 0.5, 0.5]], "relaxed_in": "r²SCAN", "starting_structure": "a guess, made by putting other elements into a known structure and scaling its cell"}, "values": {"is_altermagnet": false, "largest_spin_moment_within_a_sphere_μB": 3.7}, "ground_state": {"method": "r²SCAN", "program": "dft", "energy_above_hull_meV_per_atom": 103, "magnetic_order": "antiferromagnetic"}, "notes_on_the_results": {"notes": ["In the calculated order, spins are parallel out to 3.14 Å, and opposed in all of the Mn1–Mn1 pairs at 3.82 Å and in none of the Mn1–Mn2 pairs at 3.93 Å. An element's sites are numbered as they come in the structure. The real crystal's pattern can be another.", "It isn't an altermagnet, since a translation takes one spin's atoms to the other's, which makes the two spins' bands the same at every k-point. None of the orders that were searched is one.", "The remaining notes are on the crystal's structure and ground state.", "The crystal's relaxation moved far from the starting structure."]}}